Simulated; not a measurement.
{"series": "Adsorption of compounds of Zr on fluorinated anatase TiO₂(101), with 5.2 terminal F and 5.2 bridging F per nm²", "what_changes": "the ligands", "about": "These values are gathered from the members' own records, and the series may have further members that aren't given here. A pair of members is compared in the methods that have both. The methods disagree on it if two put it in opposite orders, each by more than any stated margin, and it's otherwise too close to tell if one is within that margin. Signs are counted likewise. A percentage is null where the mean size is within the margin. Agreement between methods doesn't show that they're right.", "quantities": [{"quantity": "adsorption energy, in eV", "methods_and_checks": ["Plane-wave PAW DFT, with one adsorbate in a periodic slab's cell. A learned potential proposed the poses, r²SCAN+rVV10 relaxed the best, and the other functionals took its lowest structure, which they relaxed again on metals and left as it was elsewhere, so another form may be lower in them. Each value is for the lowest structure found in which the adsorbate stays whole, counted from the clean slab and the free adsorbate, and is negative for binding. A member that reacted in every start, or in effect in its lowest structure, is missing. Reactions weren't searched for and no barrier was calculated, so a member with no remark on a lower product may be only metastable too. Members can also differ in their cell, as each one's coverage shows, and unlike surfaces in their slab's thickness and in how fully they're ended."], "members": [{"member": "ZrCl4", "note": "0.9 per nm²; Zr bonded to the surface's F at 2.41 Å; its class is unchecked against measurements", "r²SCAN+rVV10": -0.56, "rev-vdW-DF2": -0.38, "RPBE-D3": -0.4, "HSE06-D3": -0.7, "ωB97M-V": -0.58}, {"member": "Zr(NMe2)4", "note": "0.9 per nm²; Zr bonded to the surface's F at 2.20 Å; on a denser k-mesh than usual; this state may have a partly filled band, so its energy may depend more than usual on the coverage; the search also met a lower product of a reaction, at -2.22 eV in r²SCAN+rVV10; its class is unchecked against measurements; its own record has a doubt", "r²SCAN+rVV10": -2.05, "rev-vdW-DF2": -1.83, "RPBE-D3": -1.85}, {"member": "ZrCp(NMe2)3", "note": "0.9 per nm²; Zr bonded to the surface's F at 2.26 Å; on a denser k-mesh than usual; this state may have a partly filled band, so its energy may depend more than usual on the coverage; its class is unchecked against measurements; its own record has a doubt", "r²SCAN+rVV10": -1.77, "rev-vdW-DF2": -1.53, "RPBE-D3": -1.57}], "agreement": {"margin": 0.05, "all methods": {"on_each_member's_sign": {"agree": 3, "disagree": 0}, "on_each_pair's_order": {"agree": 3, "disagree": 0}}, "rev-vdW-DF2 against r²SCAN+rVV10": {"on_each_member's_sign": {"agree": 3, "disagree": 0}, "on_each_pair's_order": {"agree": 3, "disagree": 0}, "mean_difference": 0.213, "mean_absolute_difference_as_percent_of_the_mean_size": 14.6, "mean_absolute_difference_in_changes_between_members_as_percent_of_their_mean_size": 4.0}, "RPBE-D3 against r²SCAN+rVV10": {"on_each_member's_sign": {"agree": 3, "disagree": 0}, "on_each_pair's_order": {"agree": 3, "disagree": 0}, "mean_difference": 0.187, "mean_absolute_difference_as_percent_of_the_mean_size": 12.8, "mean_absolute_difference_in_changes_between_members_as_percent_of_their_mean_size": 2.7}}}]}